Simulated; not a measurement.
{"material": "amorphous Si₅₅Ta₄₅ oxide", "family": "silicate, aluminate and oxynitride glasses", "design": {"Al": 0, "Mg": 0, "Sr": 0, "La": 0, "Y": 0, "Sc": 0, "Ta": 45, "Ti": 0, "nitrogen": 0}, "nominal_atomic_percent": {"Si": 17.05, "Ta": 13.95, "O": 68.99}, "method": "One small cell of this glass, which a learned potential quenched from the melt. r²SCAN in the DFT code relaxed the atoms without spin, in a cell whose volume the potential had set, and HSE06 was run on the result. A gap lies between a cell's highest filled and lowest empty levels at Γ, so tail and defect states count. The formation energy is from the elements' crystals and O₂ and N₂ molecules, with no correction. The quench is many orders of magnitude faster than any real melt's, and the glass has no hydrogen or pores, so a deposited film may be denser or lighter. This composition may crystallise or unmix when it is really melted.", "check_against_measurements": "None of these values has been checked against measurements.", "atoms_in_the_cell": {"O": 58, "Si": 14, "Ta": 12}, "shows_crystalline_order": false, "formation_energy_ev_per_atom": -2.934, "r2scan_gap_ev": 3.906, "hse06_gap_ev": 5.023, "relaxation": {"converged": true, "steps": 6, "energy_change_ev": -0.259, "largest_force_left_ev_per_angstrom": 0.08}, "structure_from_the_learned_potential": {"cubic_cell_side_angstrom": 11.003, "positions_angstrom": {"O": [[8.874, 0.865, 10.144], [10.593, 6.366, 5.484], [6.267, 0.991, 1.355], [9.597, 10.009, 5.166], [1.791, 1.383, 9.99], [10.676, 3.152, 2.859], [4.449, 3.459, 4.862], [0.203, 5.713, 2.962], [1.14, 9.036, 5.843], [6.678, 3.992, 3.592], [3.553, 7.951, 6.804], [3.743, 5.219, 2.73], [3.848, 10.88, 1.64], [2.105, 4.033, 9.94], [5.327, 10.171, 7.803], [8.426, 3.336, 9.189], [3.231, 6.197, 8.919], [7.405, 3.315, 6.28], [3.079, 5.167, 6.698], [1.817, 3.014, 7.459], [10.689, 2.119, 8.662], [8.792, 5.76, 7.387], [1.268, 7.817, 9.697], [0.902, 10.187, 8.584], [3.869, 8.493, 9.958], [0.325, 5.623, 7.886], [0.01, 10.402, 2.574], [3.983, 10.263, 5.489], [6.801, 1.267, 3.88], [7.902, 10.235, 2.627], [1.713, 4.019, 1.541], [2.681, 6.643, 0.55], [3.186, 0.705, 7.561], [8.755, 1.571, 2.104], [2.809, 6.982, 4.47], [5.165, 5.691, 0.501], [10.211, 8.056, 7.435], [4.117, 2.175, 0.4], [8.733, 5.501, 3.963], [9.8, 7.82, 3.356], [10.054, 9.451, 10.204], [1.829, 4.184, 4.264], [5.126, 6.025, 5.563], [10.194, 2.824, 0.206], [5.091, 10.86, 10.343], [8.512, 4.15, 1.687], [5.434, 1.347, 6.23], [7.205, 6.338, 2.054], [7.476, 9.738, 9.542], [2.355, 9.473, 3.39], [1.651, 1.403, 1.7], [0.494, 0.593, 6.536], [6.457, 8.039, 10.967], [4.797, 7.524, 2.019], [1.442, 9.793, 0.281], [5.846, 7.621, 8.23], [9.252, 10.567, 7.896], [5.908, 4.939, 8.058]], "Si": [[4.843, 0.709, 0.661], [4.505, 0.119, 6.79], [0.655, 9.309, 9.944], [0.9, 4.231, 2.927], [8.914, 10.391, 9.467], [6.078, 6.985, 1.083], [2.787, 7.324, 10.061], [10.229, 6.508, 7.048], [9.551, 2.915, 1.716], [9.573, 2.278, 9.783], [3.937, 6.21, 1.491], [7.397, 0.788, 2.453], [7.695, 4.983, 2.824], [10.105, 6.327, 3.954]], "Ta": [[1.935, 4.723, 8.19], [4.664, 6.511, 7.32], [2.293, 2.646, 0.316], [2.815, 8.755, 5.159], [3.478, 5.154, 4.635], [6.119, 2.647, 4.975], [9.557, 9.657, 3.352], [7.62, 4.355, 7.808], [10.652, 9.887, 6.797], [1.422, 1.237, 8.079], [5.656, 9.217, 9.463], [1.965, 10.561, 1.901]]}}, "structure_relaxed_by_dft": {"cubic_cell_side_angstrom": 11.003, "positions_angstrom": {"O": [[8.772, 0.808, 10.148], [10.621, 6.372, 5.466], [6.266, 0.958, 1.384], [9.637, 10.066, 5.144], [1.864, 1.389, 9.989], [10.666, 3.179, 2.822], [4.421, 3.414, 4.802], [0.199, 5.723, 2.925], [1.174, 8.983, 5.877], [6.704, 4.005, 3.635], [3.619, 7.946, 6.752], [3.784, 5.21, 2.738], [3.836, 10.804, 1.56], [2.175, 4.031, 9.923], [5.275, 10.154, 7.816], [8.396, 3.283, 9.159], [3.21, 6.219, 8.919], [7.416, 3.326, 6.266], [3.07, 5.131, 6.708], [1.711, 3.036, 7.466], [10.667, 1.979, 8.73], [8.8, 5.767, 7.352], [1.276, 7.82, 9.712], [0.921, 10.184, 8.554], [3.879, 8.489, 9.999], [0.322, 5.643, 7.895], [10.996, 10.426, 2.523], [3.967, 10.262, 5.503], [6.751, 1.261, 3.912], [7.93, 10.256, 2.676], [1.738, 4.01, 1.535], [2.671, 6.639, 0.572], [3.177, 0.73, 7.547], [8.717, 1.619, 2.17], [2.84, 6.959, 4.482], [5.167, 5.772, 0.516], [10.205, 8.069, 7.412], [4.138, 2.151, 0.449], [8.736, 5.517, 3.967], [9.805, 7.83, 3.349], [10.066, 9.451, 10.183], [1.801, 4.205, 4.247], [5.101, 5.97, 5.588], [10.09, 2.794, 0.204], [5.172, 10.861, 10.326], [8.478, 4.2, 1.685], [5.42, 1.358, 6.243], [7.166, 6.385, 2.113], [7.517, 9.624, 9.393], [2.342, 9.497, 3.39], [1.717, 1.395, 1.703], [0.538, 0.578, 6.502], [6.433, 8.145, 0.06], [4.76, 7.554, 2.068], [1.439, 9.824, 0.245], [5.831, 7.587, 8.273], [9.324, 10.597, 7.888], [5.97, 4.934, 8.102]], "Si": [[4.865, 0.666, 0.647], [4.501, 0.117, 6.796], [0.659, 9.309, 9.914], [0.898, 4.245, 2.895], [8.907, 10.354, 9.438], [6.05, 7.054, 1.133], [2.794, 7.33, 10.094], [10.233, 6.518, 7.032], [9.501, 2.954, 1.72], [9.505, 2.212, 9.787], [3.934, 6.24, 1.509], [7.379, 0.793, 2.501], [7.675, 5.02, 2.84], [10.113, 6.332, 3.936]], "Ta": [[1.929, 4.734, 8.186], [4.637, 6.508, 7.335], [2.334, 2.639, 0.3], [2.822, 8.759, 5.134], [3.479, 5.135, 4.618], [6.104, 2.669, 4.993], [9.589, 9.666, 3.351], [7.644, 4.351, 7.793], [10.68, 9.912, 6.785], [1.424, 1.244, 8.074], [5.673, 9.177, 9.461], [1.976, 10.557, 1.872]]}}, "run_times": ["a learned potential's quench at 7 K/ps in LAMMPS, 4 melts to a run, 4 runs (400 to 403 atoms): 2,784 to 4,342 s each on 4 vCPUs (AMD EPYC).", "a learned potential's quench of 6 small cells in LAMMPS (84 atoms): 162 s on 4 vCPUs (AMD EPYC).", "r²SCAN relaxation, 6 runs (77 to 84 atoms): 29 to 76 s each on 16 vCPUs (AMD EPYC, Intel Xeon).", "r²SCAN single point, 6 runs (77 to 84 atoms): 5 to 13 s each on 16 vCPUs (AMD EPYC).", "HSE06 single point, 6 runs (77 to 84 atoms): 12 to 18 s each on 16 vCPUs (AMD EPYC)."]}